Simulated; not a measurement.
{"subject": "Segregation of Pt to the Σ5 (210)[001] symmetric tilt boundary of Cu (fcc)", "series": ["Guests at the Σ5 (210)[001] symmetric tilt boundary of Cu (fcc), in which the guest changes", "Pt at the grain boundaries of Cu (fcc), in which the boundary changes", "Pt at the Σ5 (210)[001] symmetric tilt boundary of fcc metals, in which the host changes"], "method": "Plane-wave PAW r²SCAN, at a cutoff of 570 eV, with no spin–orbit coupling, zero-point energy or entropy. The periodic cell has 180 sites and one guest for every 0.86 nm² of the boundary, 8.8 Å from its images. Its size is fixed, and its second boundary, whose atoms are held, is 12.3 Å away. The learned potential PET-MAD proposed forms at the boundary from 20 starts. r²SCAN relaxed 6 of those forms, mostly the likeliest to be lowest. The perfect crystal, in a cell of 108 sites, was searched likewise. The starts had the guest both on sites and in holes, and an atom that it replaces goes to the perfect crystal. A guest beside a vacancy wasn't tried, and a large one may lie lower there. Relaxations ran to 0.015 eV/Å, looser than the program's default, on 4 k-points with a Gaussian smearing of 0.25 eV. Each energy is a single point on 27 k-points, at a smearing of 0.15 eV, with a search for lower electronic states, extrapolated to no smearing. In those the program solves a few k-points and interpolates to the rest, which isn't its default, and the search's trials take a coarser mesh. The other cells' meshes are about as dense. The other methods are such single points on r²SCAN's lowest structures, scaled to their own volume of Cu: PBEsol (360 eV, lengths × 0.9964) and RPBE (360 eV, lengths × 1.0269). Neighbours are an element's atoms up to 1.25 times as far as its nearest. A segregation energy is a form's energy less that of the guest's lowest form in the perfect crystal, so a negative one means that the boundary binds it. Whether the guest would dissolve or precipitate isn't tested.", "known_errors": "In our tests on 14 cases in metals, twice the area moved the lowest segregation energy by 0.04 eV on average (6% of the mean size, and at most 0.20 eV), and the change in the work of separation by 0.05 eV on average (5% of the mean size, and at most 0.39 eV). Harder searches on other potentials found a form over 0.05 eV lower, in the bulk or at the boundary, in none of 40 random cases, and on the faces in 1 of 40.", "lab_check": "This sort missed its lab check, of segregation energies in metals. Differences between guests' enthalpies in one metal were off by 0.43 eV, or 139% of their measured size. The median of three of our higher-energy boundaries stood for a polycrystal. Ours is the lowest site's energy at 0 K, while a measurement is made hot, and averages over many sites.", "clean_boundary": {"method": "r²SCAN", "crystal": "fcc", "sigma": 5, "disorientation_deg": 36.87, "energy_J_m2": 0.999, "excess_volume_A": 0.35, "work_of_separation_J_m2": 2.86, "roomiest_hole_radius_A": 2.02, "roomiest_hole_radius_in_the_bulk_A": 1.79, "repeat_in_coincidence_cells": 1, "found_by": "A search of 1,082 trials on interatomic potentials, ranked by the learned PET-MAD, varied the grains' slide, the boundary's number of atoms and its repeat, at the crystal's composition. r²SCAN relaxed the lowest candidates, and this is the lowest of those that ended soundly, or the simplest that ties with it."}, "in_the_perfect_crystal": [{"form": "in place of Cu", "r²SCAN": {"site_without_the_guest": {"neighbours": "12 Cu at a mean 2.53 Å", "Voronoi_volume_A3": 11.4}, "guest_to_neighbours_A": {"Cu": [2.57, 2.57, 2.57, 2.57, 2.57, 2.58, 2.58, 2.58, 2.58, 2.58, 2.58, 2.58]}, "guest_Voronoi_volume_A3": 12.1, "largest_move_of_the_host_A": 0.05, "guest_Bader_charge_e": -0.74}}], "at_the_boundary": [{"form": "in place of Cu, on the plane (the roomiest site)", "such_places_per_nm2": 7.0, "r²SCAN": {"site_without_the_guest": {"neighbours": "12 Cu at a mean 2.63 Å", "Voronoi_volume_A3": 13.3}, "guest_to_neighbours_A": {"Cu": [2.64, 2.65, 2.65, 2.65, 2.65, 2.65, 2.65, 2.65, 2.68, 2.69, 2.69, 2.69]}, "guest_Voronoi_volume_A3": 13.8, "largest_move_of_the_host_A": 0.07, "guest_Bader_charge_e": -0.68, "segregation_energy_eV": -0.35}}, {"form": "in place of Cu, 1.7 Å from the plane", "such_places_per_nm2": 13.99, "r²SCAN": {"site_without_the_guest": {"neighbours": "11 Cu at a mean 2.55 Å", "Voronoi_volume_A3": 12.5}, "guest_to_neighbours_A": {"Cu": [2.51, 2.51, 2.54, 2.61, 2.61, 2.62, 2.62, 2.62, 2.67, 2.67, 2.68]}, "guest_Voronoi_volume_A3": 13.3, "largest_move_of_the_host_A": 0.13, "guest_Bader_charge_e": -0.67, "segregation_energy_eV": -0.11}}, {"form": "in place of Cu, 3.4 Å from the plane (the tightest site)", "such_places_per_nm2": 13.99, "r²SCAN": {"site_without_the_guest": {"neighbours": "12 Cu at a mean 2.53 Å", "Voronoi_volume_A3": 11.4}, "guest_to_neighbours_A": {"Cu": [2.48, 2.55, 2.55, 2.55, 2.56, 2.57, 2.57, 2.58, 2.6, 2.6, 2.64, 2.64]}, "guest_Voronoi_volume_A3": 12.1, "largest_move_of_the_host_A": 0.11, "guest_Bader_charge_e": -0.74, "segregation_energy_eV": 0.01}}, {"form": "in place of Cu, 2.6 Å from the plane", "such_places_per_nm2": 13.99, "r²SCAN": {"site_without_the_guest": {"neighbours": "12 Cu at a mean 2.53 Å", "Voronoi_volume_A3": 11.5}, "guest_to_neighbours_A": {"Cu": [2.52, 2.53, 2.56, 2.57, 2.58, 2.59, 2.59, 2.6, 2.61, 2.61, 2.62, 2.65]}, "guest_Voronoi_volume_A3": 12.2, "largest_move_of_the_host_A": 0.1, "guest_Bader_charge_e": -0.74, "segregation_energy_eV": 0.02}}, {"form": "on a site of Cu, whose atom it has pushed into a hole, on the plane", "such_places_per_nm2": 7.0, "r²SCAN": {"site_without_the_guest": {"neighbours": "12 Cu at a mean 2.63 Å", "Voronoi_volume_A3": 13.3}, "guest_to_neighbours_A": {"Cu": [2.54, 2.63, 2.63, 2.63, 2.63, 2.64, 2.64, 2.71, 2.71, 2.75, 2.75, 2.76, 2.76]}, "guest_Voronoi_volume_A3": 13.4, "largest_move_of_the_host_but_for_the_pushed_atom_A": 0.43, "guest_Bader_charge_e": -0.68, "segregation_energy_eV": 0.07}}, {"form": "in place of Cu, 1.1 Å from the plane", "such_places_per_nm2": 13.99, "r²SCAN": {"site_without_the_guest": {"neighbours": "10 Cu at a mean 2.49 Å", "Voronoi_volume_A3": 11.8}, "guest_to_neighbours_A": {"Cu": [2.35, 2.51, 2.52, 2.52, 2.52, 2.52, 2.55, 2.67, 2.67, 2.67]}, "guest_Voronoi_volume_A3": 12.9, "largest_move_of_the_host_A": 0.15, "guest_Bader_charge_e": -0.74, "segregation_energy_eV": 0.13}}], "lowest_form": {"segregation_energy_eV": {"r²SCAN": -0.35, "PBEsol": -0.33, "RPBE": -0.21}, "agreement": "The methods agree on the sign. In r²SCAN, PBEsol and RPBE the boundary binds the guest. They span 0.14 eV, or 40% of the largest."}, "cohesion": {"method": "The cell is parted at the weakest cut that was found for the clean boundary (others may be as weak) by 13 Å of vacuum, with a dipole correction, and relaxed. The change in the work of separation is the guest's energy on the faces less that in its lowest form at the boundary (Rice and Wang's measure), so a positive one strengthens it and a negative one embrittles it. This is ideal brittle parting, with no plasticity, and it matters only as far as the guest gathers there. r²SCAN relaxed 5 of the potential's forms on the faces.", "lab_check": "This sort passed its lab check, of the sign of a guest's effect on cohesion in metals. Most of those measurements are loose, and the size of the change is unchecked.", "with_the_guest_in_its_lowest_form_on_or_just_under_either_face": {"form": "in place of Cu, 1.3 Å beneath the outermost plane of a face", "r²SCAN": {"site_without_the_guest": {"neighbours": "11 Cu at a mean 2.52 Å", "Voronoi_volume_A3": 12.3}, "guest_to_neighbours_A": {"Cu": [2.51, 2.51, 2.53, 2.54, 2.55, 2.57, 2.64, 2.64, 2.64, 2.64, 2.67]}, "guest_Voronoi_volume_A3": 13.6, "largest_move_of_the_host_A": 0.15, "guest_Bader_charge_e": -0.72, "change_in_work_function_eV": 0.02, "segregation_energy_eV": -0.12}, "change_in_work_of_separation_eV_per_guest": {"r²SCAN": 0.23, "PBEsol": 0.23, "RPBE": 0.15}, "at_this_coverage": {"r²SCAN": {"J_m2": 0.04, "percent_of_the_clean_work": 1.5}}, "agreement": "The methods agree on the sign. In r²SCAN, PBEsol and RPBE it raises the work of separation of the boundary. They span 0.08 eV, or 35% of the largest."}, "with_the_guest_left_where_that_cut_finds_it": {"form": "in place of Cu, in the outermost plane of a face", "r²SCAN": {"site_without_the_guest": {"neighbours": "6 Cu at a mean 2.46 Å"}, "guest_to_neighbours_A": {"Cu": [2.52, 2.52, 2.52, 2.53, 2.53, 2.54]}, "largest_move_of_the_host_A": 0.05, "guest_Bader_charge_e": -0.61, "change_in_work_function_eV": 0.12, "segregation_energy_eV": 0.3}, "change_in_work_of_separation_eV_per_guest": {"r²SCAN": 0.65, "PBEsol": 0.72, "RPBE": 0.55}, "at_this_coverage": {"r²SCAN": {"J_m2": 0.12, "percent_of_the_clean_work": 4.2}}, "agreement": "The methods agree on the sign. In r²SCAN, PBEsol and RPBE it raises the work of this parting, which isn't the easiest. They span 0.17 eV, or 24% of the largest."}}, "structure": {"about": "The lowest form at the boundary, relaxed in r²SCAN, in Å, from the guest outwards. The boundary is normal to z.", "cell": [[10.727, 0.0, 0.0], [3.576, 7.995, 0.0], [0.0, 0.0, 24.686]], "atoms": "Pt 0.00 0.00 0.00; Cu 1.82 -0.85 1.72; Cu -1.80 1.57 -1.14; Cu -1.82 -0.85 1.72; Cu -1.82 -0.86 -1.72; Cu 1.82 -0.85 -1.72; Cu -1.80 1.57 1.14; Cu 1.80 1.57 -1.14; Cu 1.80 1.57 1.14; Cu 0.00 -2.43 1.14; Cu 0.00 0.72 -2.59; Cu 0.00 -2.43 -1.14; Cu 0.00 0.73 2.59; Cu 0.00 3.15 -1.68; Cu 0.00 3.15 1.68; Cu 3.59 0.00 0.00; Cu -3.59 0.00 0.00; Cu 0.00 -1.64 3.42; Cu 0.00 -1.65 -3.42; Cu 1.79 -3.99 0.00; Cu -1.79 -3.99 0.00; Cu -3.59 0.72 -2.57; Cu 3.58 0.73 2.58; Cu 3.58 0.72 -2.58; Cu -3.59 0.72 2.57; Cu 3.58 -2.44 1.13; Cu -3.58 -2.44 1.13; Cu 3.58 -2.44 -1.13; Cu -3.58 -2.45 -1.13; Cu -1.79 2.35 -3.41; Cu 1.79 2.35 -3.41; Cu -1.79 2.36 3.41; Cu 1.79 2.36 3.41; Cu 1.79 -3.28 2.57; Cu -1.79 -3.28 2.57; Cu 1.79 -3.28 -2.57; Cu -1.79 -3.29 -2.56; Cu -1.79 -0.06 -4.17; Cu -1.79 -0.06 4.17; Cu 1.79 -0.06 4.17; Cu 1.79 -0.06 -4.17; Cu -3.58 3.15 -1.68; Cu -3.58 3.15 1.68; Cu 3.58 3.16 -1.68; Cu 3.58 3.16 1.68; Cu 0.00 1.53 -4.98; Cu 0.00 1.54 4.98; Cu 3.58 -1.64 3.41; Cu -3.58 -1.64 3.41; Cu -3.58 -1.65 -3.41; Cu 3.58 -1.65 -3.41; Cu -5.36 -0.85 -1.69; Cu -5.36 -0.85 1.69; Cu 5.36 1.56 -1.13; Cu 5.36 1.57 1.13; Cu 0.00 3.93 -4.16; Cu 0.00 3.93 4.16; Cu -1.79 -2.46 -4.97; Cu -1.79 -2.46 4.97; Cu 1.79 -2.46 4.97; Cu 1.79 -2.46 -4.97; Cu 0.00 -0.86 -5.79; Cu 0.00 -0.85 5.79; Cu -3.58 1.54 -4.98; Cu 3.58 1.54 -4.98; Cu -3.58 1.54 4.98; Cu 3.58 1.54 4.98; Cu -5.37 -3.99 0.00; Cu -3.58 3.93 -4.17; Cu 3.58 3.94 -4.16; Cu 3.58 3.94 4.16; Cu -3.58 3.94 4.17; Cu 5.36 2.35 -3.41; Cu 5.36 2.36 3.41; Cu -5.36 -0.06 -4.17; Cu -5.36 -0.06 4.17; Cu -5.36 -3.29 2.57; Cu -5.36 -3.29 -2.57; Cu -1.79 3.14 -5.79; Cu 1.79 3.14 -5.79; Cu -1.79 3.14 5.79; Cu 1.79 3.14 5.79; Cu -1.79 0.74 -6.57; Cu -1.79 0.74 6.57; Cu 1.79 0.74 -6.57; Cu 1.79 0.74 6.57; Cu -3.57 -0.86 -5.79; Cu -3.58 -0.86 5.79; Cu 3.58 -0.86 -5.79; Cu 3.58 -0.86 5.79; Cu 0.00 -3.26 -6.56; Cu 0.00 -3.26 6.56; Cu -5.36 -2.46 4.98; Cu -5.36 -2.47 -4.98; Cu 0.00 2.34 -7.38; Cu 0.00 2.34 7.38; Cu -1.79 -1.65 -7.38; Cu -1.79 -1.65 7.38; Cu 1.79 -1.65 -7.38; Cu 1.79 -1.65 7.38; Cu -3.57 -3.26 -6.56; Cu -3.57 -3.26 6.56; Cu 3.58 -3.26 6.57; Cu 3.58 -3.26 -6.56; Cu 0.00 -0.06 -8.19; Cu 0.00 -0.06 8.19; Cu 5.36 3.14 -5.79; Cu 5.36 3.14 5.79; Cu 5.37 0.74 -6.57; Cu 5.36 0.74 6.57; Cu -3.57 2.34 -7.38; Cu -3.57 2.35 7.38; Cu 3.58 2.34 -7.38; Cu 3.58 2.34 7.38; Cu -3.57 -0.06 -8.19; Cu -3.57 -0.06 8.19; Cu 3.58 -0.06 -8.19; Cu 3.58 -0.06 8.19; Cu -1.79 1.53 -8.94; Cu -1.78 1.52 8.94; Cu 1.79 1.53 -8.94; Cu 1.79 1.53 8.94; Cu -1.79 3.94 -8.19; Cu 1.79 3.94 -8.19; Cu -1.78 3.94 8.19; Cu 1.79 3.94 8.19; Cu -5.36 -1.66 -7.38; Cu -5.36 -1.65 7.38; Cu 0.00 -2.47 -8.94; Cu 0.00 -2.47 8.94; Cu -3.57 -2.47 -8.94; Cu -3.57 -2.47 8.94; Cu 3.58 -2.47 -8.94; Cu 3.58 -2.47 8.94; Cu -1.78 -0.83 -9.78; Cu 1.79 -0.83 -9.78; Cu -1.79 -0.83 9.78; Cu 1.79 -0.83 9.78; Cu 0.00 3.16 -9.78; Cu 0.00 3.16 9.78; Cu 5.37 1.53 -8.94; Cu 5.37 1.52 8.94; Cu 5.36 3.94 -8.19; Cu 5.37 3.94 8.19; Cu 0.00 0.73 -10.67; Cu 0.00 0.73 10.67; Cu -3.57 3.16 -9.78; Cu -3.57 3.16 9.78; Cu 3.58 3.16 -9.78; Cu 3.58 3.16 9.78; Cu -5.36 -0.83 -9.78; Cu -5.36 -0.83 9.78; Cu -3.57 0.73 -10.67; Cu -3.57 0.73 10.67; Cu 3.58 0.73 -10.67; Cu 3.58 0.73 10.67; Cu -1.78 -3.27 -10.67; Cu -1.78 -3.27 10.67; Cu 1.79 -3.27 -10.67; Cu 1.79 -3.27 10.67; Cu 0.00 -1.68 -11.21; Cu 0.00 -1.68 11.21; Cu -1.78 2.32 -11.21; Cu 1.79 2.32 -11.21; Cu -1.78 2.32 11.21; Cu 1.79 2.32 11.21; Cu -3.57 -1.68 -11.21; Cu -3.57 -1.68 11.21; Cu 3.58 -1.68 -11.21; Cu 3.58 -1.68 11.21; Cu -5.36 -3.27 -10.67; Cu -5.36 -3.27 10.67; Cu -1.78 -0.14 -12.34; Cu 1.79 -0.14 -12.34; Cu 5.37 2.32 -11.21; Cu 5.37 2.32 11.21; Cu 0.00 3.86 -12.34; Cu -3.57 3.86 -12.34; Cu 3.58 3.86 -12.34; Cu -5.36 -0.14 -12.34"}, "run_times": ["relaxations with the learned potential PET-MAD, which propose the guest's sites, 3 runs (108 to 180 atoms): 122 to 166 s each on 16 vCPUs (AMD EPYC, Intel Xeon).", "r²SCAN relaxation, 4 runs (108 to 109 atoms): 110 to 1,784 s each on 8 vCPUs (AMD EPYC, Intel Xeon).", "r²SCAN single point, with a search for lower electronic states, in the DFT code, 5 runs (108 to 180 atoms): 41 to 116 s each on one H100.", "PBEsol stresses of the perfect crystal, for its lattice, in the DFT code (1 atoms): 4 s on 16 vCPUs (AMD EPYC).", "PBEsol single point, with a search for lower electronic states, in the DFT code, 2 runs (108 atoms): 552 to 699 s each on 8 vCPUs (AMD EPYC, Intel Xeon).", "RPBE stresses of the perfect crystal, for its lattice, in the DFT code (1 atoms): 5 s on 16 vCPUs (AMD EPYC).", "RPBE single point, with a search for lower electronic states, in the DFT code, 2 runs (108 atoms): 526 to 604 s each on 8 vCPUs (AMD EPYC).", "r²SCAN relaxation, 8 runs (180 to 181 atoms): 145 to 859 s each on 16 vCPUs (AMD EPYC, Intel Xeon, Intel Xeon 6975P-C).", "r²SCAN single point, with a search for lower electronic states, in the DFT code, 2 runs (180 atoms): 77 to 128 s each on one H200.", "r²SCAN single point, with a search for lower electronic states, in the DFT code, 6 runs (180 to 181 atoms): 652 to 3,372 s each on 32 vCPUs (AMD EPYC, Intel Xeon).", "PBEsol single point, with a search for lower electronic states, in the DFT code, 5 runs (180 atoms): 29 to 38 s each on one H100.", "RPBE single point, with a search for lower electronic states, in the DFT code, 5 runs (180 atoms): 30 to 51 s each on one H100.", "r²SCAN relaxation (180 atoms): 22 s on one H200.", "r²SCAN relaxation, 7 runs (180 atoms): 15 to 19 s each on one H100."]}